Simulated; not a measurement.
{"series": "The (010) films of ZrSi2 (C49) with both faces ending in Si that, as cut, lies 2.14 Å above the next layer, of Zr", "what_changes": "the thickness", "about": "These values are gathered from the members' own records, and the series may have further members that aren't given here. A pair of members is compared in the methods that have both. The methods disagree on it if two put it in opposite orders, each by more than any stated margin, and it's otherwise too close to tell if one is within that margin. Signs are counted likewise. A percentage is null where the mean size is within the margin. Agreement between methods doesn't show that they're right.", "quantities": [{"quantity": "the ballistic conductance per area along [001], in 1/(fΩ m²)", "methods_and_checks": ["Plane-wave DFT in VASP, for perfect, free-standing cuts through the crystal, relaxed in r²SCAN in their shortest repeat, and scaled to each other method's lattice. PBEsol+SOC has spin–orbit coupling. Sizes are nominal. The ballistic conductance counts the open channels at 300 K, and isn't a resistivity. It hasn't been checked against measurements."], "members": [{"member": "0.99 nm, of Zr2Si6", "r²SCAN": 0.826, "PBEsol": 0.823, "RPBE": 0.821, "PBEsol+SOC": 0.794}, {"member": "1.73 nm, of Zr4Si10", "r²SCAN": 0.539, "PBEsol": 0.547, "RPBE": 0.549, "PBEsol+SOC": 0.529}, {"member": "2.48 nm, of Zr6Si14", "r²SCAN": 0.422, "PBEsol": 0.427, "RPBE": 0.431, "PBEsol+SOC": 0.418}, {"member": "3.22 nm, of Zr8Si18", "r²SCAN": 0.384, "PBEsol": 0.4, "RPBE": 0.398, "PBEsol+SOC": 0.39}, {"member": "3.96 nm, of Zr10Si22", "r²SCAN": 0.383, "PBEsol": 0.389, "RPBE": 0.392, "PBEsol+SOC": 0.38}, {"member": "4.71 nm, of Zr12Si26", "r²SCAN": 0.371, "PBEsol": 0.379, "RPBE": 0.376, "PBEsol+SOC": 0.369}], "agreement": {"margin": 0.01, "all methods": {"on_each_member's_sign": {"agree": 6, "disagree": 0}, "on_each_pair's_order": {"agree": 13, "disagree": 0, "too_close_to_tell": 2}}, "PBEsol against r²SCAN": {"on_each_member's_sign": {"agree": 6, "disagree": 0}, "on_each_pair's_order": {"agree": 13, "disagree": 0, "too_close_to_tell": 2}, "mean_difference": 0.00667, "mean_absolute_difference_as_percent_of_the_mean_size": 1.6, "mean_absolute_difference_in_changes_between_members_as_percent_of_their_mean_size": 3.8}, "RPBE against r²SCAN": {"on_each_member's_sign": {"agree": 6, "disagree": 0}, "on_each_pair's_order": {"agree": 14, "disagree": 0, "too_close_to_tell": 1}, "mean_difference": 0.007, "mean_absolute_difference_as_percent_of_the_mean_size": 1.8, "mean_absolute_difference_in_changes_between_members_as_percent_of_their_mean_size": 4.0}, "PBEsol+SOC against r²SCAN": {"on_each_member's_sign": {"agree": 6, "disagree": 0}, "on_each_pair's_order": {"agree": 14, "disagree": 0, "too_close_to_tell": 1}, "mean_difference": -0.0075, "mean_absolute_difference_as_percent_of_the_mean_size": 1.9, "mean_absolute_difference_in_changes_between_members_as_percent_of_their_mean_size": 7.7}}}, {"quantity": "the ballistic conductance per area along [100], in 1/(fΩ m²)", "methods_and_checks": ["Plane-wave DFT in VASP, for perfect, free-standing cuts through the crystal, relaxed in r²SCAN in their shortest repeat, and scaled to each other method's lattice. PBEsol+SOC has spin–orbit coupling. Sizes are nominal. The ballistic conductance counts the open channels at 300 K, and isn't a resistivity. It hasn't been checked against measurements."], "members": [{"member": "0.99 nm, of Zr2Si6", "r²SCAN": 0.892, "PBEsol": 0.906, "RPBE": 0.893, "PBEsol+SOC": 0.874}, {"member": "1.73 nm, of Zr4Si10", "r²SCAN": 0.534, "PBEsol": 0.539, "RPBE": 0.539, "PBEsol+SOC": 0.522}, {"member": "2.48 nm, of Zr6Si14", "r²SCAN": 0.391, "PBEsol": 0.395, "RPBE": 0.402, "PBEsol+SOC": 0.387}, {"member": "3.22 nm, of Zr8Si18", "r²SCAN": 0.342, "PBEsol": 0.352, "RPBE": 0.356, "PBEsol+SOC": 0.344}, {"member": "3.96 nm, of Zr10Si22", "r²SCAN": 0.325, "PBEsol": 0.333, "RPBE": 0.338, "PBEsol+SOC": 0.325}, {"member": "4.71 nm, of Zr12Si26", "r²SCAN": 0.318, "PBEsol": 0.321, "RPBE": 0.326, "PBEsol+SOC": 0.315}], "agreement": {"margin": 0.01, "all methods": {"on_each_member's_sign": {"agree": 6, "disagree": 0}, "on_each_pair's_order": {"agree": 14, "disagree": 0, "too_close_to_tell": 1}}, "PBEsol against r²SCAN": {"on_each_member's_sign": {"agree": 6, "disagree": 0}, "on_each_pair's_order": {"agree": 14, "disagree": 0, "too_close_to_tell": 1}, "mean_difference": 0.00733, "mean_absolute_difference_as_percent_of_the_mean_size": 1.6, "mean_absolute_difference_in_changes_between_members_as_percent_of_their_mean_size": 2.1}, "RPBE against r²SCAN": {"on_each_member's_sign": {"agree": 6, "disagree": 0}, "on_each_pair's_order": {"agree": 14, "disagree": 0, "too_close_to_tell": 1}, "mean_difference": 0.00867, "mean_absolute_difference_as_percent_of_the_mean_size": 1.9, "mean_absolute_difference_in_changes_between_members_as_percent_of_their_mean_size": 2.6}, "PBEsol+SOC against r²SCAN": {"on_each_member's_sign": {"agree": 6, "disagree": 0}, "on_each_pair's_order": {"agree": 14, "disagree": 0, "too_close_to_tell": 1}, "mean_difference": -0.00583, "mean_absolute_difference_as_percent_of_the_mean_size": 1.4, "mean_absolute_difference_in_changes_between_members_as_percent_of_their_mean_size": 3.9}}}, {"quantity": "the excess energy over the bulk and any surplus element, for the nominal surface, as a mean of both faces, in J/m²", "methods_and_checks": ["Plane-wave DFT in VASP, for perfect, free-standing cuts through the crystal, relaxed in r²SCAN in their shortest repeat, and scaled to each other method's lattice. PBEsol+SOC has spin–orbit coupling. Sizes are nominal. The ballistic conductance counts the open channels at 300 K, and isn't a resistivity. It hasn't been checked against measurements."], "members": [{"member": "0.99 nm, of Zr2Si6", "r²SCAN": 2.17, "PBEsol": 1.96, "RPBE": 1.81}, {"member": "1.73 nm, of Zr4Si10", "r²SCAN": 2.12, "PBEsol": 1.9, "RPBE": 1.75}, {"member": "2.48 nm, of Zr6Si14", "r²SCAN": 2.11, "PBEsol": 1.89, "RPBE": 1.75}, {"member": "3.22 nm, of Zr8Si18", "r²SCAN": 2.11, "PBEsol": 1.89, "RPBE": 1.74}, {"member": "3.96 nm, of Zr10Si22", "r²SCAN": 2.11, "PBEsol": 1.89, "RPBE": 1.74}, {"member": "4.71 nm, of Zr12Si26", "r²SCAN": 2.11, "PBEsol": 1.89, "RPBE": 1.74}], "agreement": {"margin": 0.03, "all methods": {"on_each_member's_sign": {"agree": 6, "disagree": 0}, "on_each_pair's_order": {"agree": 5, "disagree": 0, "too_close_to_tell": 10}}, "PBEsol against r²SCAN": {"on_each_member's_sign": {"agree": 6, "disagree": 0}, "on_each_pair's_order": {"agree": 5, "disagree": 0, "too_close_to_tell": 10}, "mean_difference": -0.218, "mean_absolute_difference_as_percent_of_the_mean_size": 10.3, "mean_absolute_difference_in_changes_between_members_as_percent_of_their_mean_size": null}, "RPBE against r²SCAN": {"on_each_member's_sign": {"agree": 6, "disagree": 0}, "on_each_pair's_order": {"agree": 5, "disagree": 0, "too_close_to_tell": 10}, "mean_difference": -0.367, "mean_absolute_difference_as_percent_of_the_mean_size": 17.3, "mean_absolute_difference_in_changes_between_members_as_percent_of_their_mean_size": null}}}]}